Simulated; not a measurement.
{"material": "P-3m1 CaMg₂Sb₂(0001) on I4mm BaSrTi₂O₆(110) [perovskite (100)]", "family": "junctions of semiconductors and insulators", "design": {"substrate": "BaSrTi2O6", "film": "CaMg2Sb2", "fit": 1}, "method": "One abrupt interface between two stoichiometric slabs in vacuum, at 0 K, with the film strained to the substrate. Indices are on the axes of each space group's standard setting. Each crystal was relaxed beforehand in r²SCAN+rVV10 in VASP. The learned potential PET-MAD ranked its faces and endings, and with D3 chose the arrangement, and but for magnetic metals and some other magnets set the film's thinning and inner displacements and each slab's far face, which DFT holds as they are. r²SCAN+rVV10 in our DFT code (PAW, 480 eV, dipole correction) relaxed up to 6 Å on each side of the interface, and the same atoms of each slab alone, for up to three pairs of endings. The values are those of the pair with the highest work of separation less the cost of its two cuts, which is the potential's less what the bare slabs gain in DFT. Band edges are those of the unstrained bulk crystals in HSE06, plus any spin–orbit shift from r²SCAN in VASP, lined up by the atoms' potentials in each slab's middle, and followed to the interface along any field there.", "check_against_measurements": {"summary": "The valence offsets were compared with published measurements on 103 pairs, whatever face was measured, and the conduction offsets on 40, many of them derived from measured gaps. They were 0.91 and 0.93 eV off (root mean square). Half of the valence offsets were within 0.38 eV, but 19 missed by over 1 eV, and the worst by 3.9 eV. Sorted afterwards, those with a face that is said to be made neutral by a partly filled plane, or with a warning of a field, did no better than predicting no change, and those with a gap of over 6 eV were about 1.2 eV off. The work and the dipole are unchecked. About a fifth of the library was added after this comparison: most of its magnets, ordered alloys and semimetals, every crystal of over 24 atoms, and those with Pr, Nd or a noble gas.", "properties": {"valence offset": {"bar": "missed, with a mean error in a change of 0.92 eV, against a bar of 0.35 and 1.76 for predicting no change", "least_change_taken_as_resolved": "0.95 eV"}, "conduction offset": {"bar": "missed, with a mean error in a change of 0.70 eV, against a bar of 0.35 and 1.42 for predicting no change", "least_change_taken_as_resolved": "0.95 eV"}}}, "known_limit": "Our DFT code often warns that a k-mesh, which is shifted off Γ, lacks the crystal's symmetry. For 107 bulk crystals with that warning, the HSE06 gaps were within 0.1 eV of VASP's. Its effect on the slabs is untested.", "warnings": ["BaSrTi₂O₆ is a small ordered cell, which stands for a crystal whose mixed atoms are usually disordered. Its gap and band edges may differ from a random one's by a few tenths of an eV.", "Nothing tests how far the two crystals would react in time, or whether this interface could be grown. Other faces, endings or oxygen contents can give very different values."], "caution": "Some of these results are doubtful; see the notes after them.", "substrate": {"formula": "BaSrTi2O6", "space_group": "I4mm", "lattice_lengths_A": [5.577, 5.577, 7.928], "face": "(110)", "cells_in_the_ending": 1, "outer_planes_before_relaxing": "Ti₂O₄, BaSrO₂ at 2.0 Å", "on_the_relaxed_bare_face": "each element's outermost atom lies at a depth of 0.0 Å for O, 0.1 Å for Ti, 1.8 Å for Sr and 1.9 Å for Ba", "hse06_gap_eV": 3.31, "r2scan_rvv10_gap_without_spin_orbit_coupling_eV": 2.23, "spin_orbit_coupling_included": true, "bare_ionisation_energy_eV": 7.31, "bare_electron_affinity_eV": 4.01}, "film": {"formula": "CaMg2Sb2", "space_group": "P-3m1", "lattice_lengths_A": [4.652, 4.652, 7.538], "face": "(0001)", "cells_in_the_ending": 1, "outer_planes_before_relaxing": "Mg, Sb at 0.9 Å, Ca at 2.8 Å", "on_the_relaxed_bare_face": "each element's outermost atom lies at a depth of 0.0 Å for Mg, 0.6 Å for Sb and 2.6 Å for Ca", "note": "The lattice lengths are the unstrained crystal's, and the bare levels the strained film's.", "hse06_gap_eV": 1.17, "r2scan_rvv10_gap_without_spin_orbit_coupling_eV": 1.15, "spin_orbit_coupling_included": true, "bare_ionisation_energy_eV": 3.88, "bare_electron_affinity_eV": 2.7}, "fit": "5 cells of CaMg₂Sb₂(0001) on 3 of BaSrTi₂O₆(110), with [1-100] along [001], in 93.8 Å² and 225 atoms; the film is strained by +1.7% and −1.6% in the plane and +0.1% along its normal", "values": {"valence_offset_eV": 3.42, "conduction_offset_eV": 1.29, "work_of_separation_J_per_m2": 1.37, "shortest_distance_across_A": 2.05, "interface_dipole_eV": -0.02, "alignment": "a broken gap (type III), with the lower conduction edge in BaSrTi₂O₆ and the higher valence edge in CaMg₂Sb₂"}, "standard_errors": {"valence_offset_eV": 0.2, "conduction_offset_eV": 0.2, "interface_dipole_eV": 0.2}, "definitions": {"valence_offset_eV": "The film's valence edge less the substrate's.", "conduction_offset_eV": "The film's conduction edge less the substrate's.", "work_of_separation_J_per_m2": "The energy to part the interface into two relaxed slabs, with the film still strained.", "shortest_distance_across_A": "The shortest distance between an atom of the substrate and one of the film.", "interface_dipole_eV": "How far joining raises the film's levels against the substrate's, from where a common vacuum level puts them.", "standard_errors": "Rough allowances for tied endings, a field in a slab, charge in r²SCAN's bands or a semimetal's gap on the k-mesh. They aren't statistical, and leave out the method's own error."}, "search": ["the learned potential PET-MAD, with D3's dispersion, relaxed 32 placings of 2 pairs of endings, and has a work of separation of 1.50 J/m² for this one", "BaSrTi₂O₆ ends, before relaxing and in one cell of its face, in Ti₂O₄, BaSrO₂ at 2.0 Å", "CaMg₂Sb₂ ends, before relaxing and in one cell of its face, in Mg, Sb at 0.9 Å, Ca at 2.8 Å", "BaSrTi₂O₆'s indices are on its ordered cell's axes, and its (110) is the (100) face of its parent perovskite"], "other_endings": ["in the same DFT with BaSrTi₂O₆ ending in BaSrO₂, Ti₂O₄ at 2.0 Å, which ranks 0.39 J/m² behind: valence offset +2.94 eV, conduction offset +0.81 eV, dipole +2.64 eV and work of separation 0.98 J/m², with a bare ionisation energy of 4.18 eV for BaSrTi₂O₆ and Mg–O nearest across (its joined cell's furthest atom, of Mg, moved 0.84 Å)"], "bonding": "shortest distance across 2.05 Å (Mg–O, the film's atom first); contacts within 1.17 times their covalent radii and 0.7 Å of both atoms' shortest: Mg–O 11.7 per nm² at 2.05–2.34 Å, Sb–Ti 5.3 per nm² at 2.90–3.49 Å", "structure": {"cell_A": [[-5.62, 5.591, 0.0], [-5.534, -11.183, 0.0], [0.0, 0.0, 53.76]], "symbols": "Ba Sr O O O Ti Ti O O O Ba Sr O O O Ti Ti O O O Ba Sr O O O Ti Ti O O O Ba Sr O O O Ti Ti O O O Ba Sr O O O Ti Ti O O O Ba Sr O O O Ti Ti O O O Ba Sr O O O Ti Ti O O O Ba Sr O O O Ti Ti O O O Ba Sr O O O Ti Ti O O O Ba Sr O O O Ti Ti O O O Ba Sr O O O Ti Ti O O O Ba Sr O O O Ti Ti O O O Ba Sr O O O Ti Ti O O O Ba Sr O O O Ti Ti O O O Ba Sr O O O Ti Ti O O O Mg Sb Ca Sb Mg Mg Sb Ca Sb Mg Mg Sb Ca Sb Mg Mg Sb Ca Sb Mg Mg Sb Ca Sb Mg Mg Sb Ca Sb Mg Mg Sb Ca Sb Mg Mg Sb Ca Sb Mg Mg Sb Ca Sb Mg Mg Sb Ca Sb Mg Mg Sb Ca Sb Mg Mg Sb Ca Sb Mg Mg Sb Ca Sb Mg Mg Sb Ca Sb Mg Mg Sb Ca Sb Mg", "substrate_atoms": 150, "positions_from_the_learned_potential_A": [[-2.79, -2.78, 6.9], [-5.59, 0.01, 7.18], [-2.84, -5.56, 6.91], [-5.64, 2.87, 6.91], [-4.23, -1.36, 8.85], [-2.8, 0.01, 8.81], [-5.58, -2.79, 8.81], [-1.45, -1.36, 8.83], [-4.22, -4.14, 8.83], [-7.04, 1.43, 8.82], [-5.61, 0.02, 10.86], [-2.78, -2.78, 10.86], [-5.67, 2.84, 10.84], [-2.81, -5.53, 10.84], [-7.05, 1.45, 12.79], [-5.58, -2.8, 12.79], [-2.79, -0.0, 12.79], [-4.23, -4.13, 12.79], [-1.45, -1.34, 12.79], [-4.24, -1.35, 12.8], [-2.81, -2.77, 14.76], [-5.6, 0.01, 14.76], [-2.82, -5.54, 14.76], [-5.66, 2.85, 14.76], [-4.24, -1.35, 16.73], [-2.79, -0.0, 16.74], [-5.58, -2.8, 16.74], [-1.45, -1.34, 16.74], [-4.23, -4.13, 16.74], [-7.05, 1.45, 16.74], [-5.62, 0.02, 18.71], [-2.79, -2.79, 18.71], [-5.66, 2.84, 18.71], [-2.82, -5.54, 18.71], [-7.05, 1.47, 20.67], [-5.58, -2.78, 20.64], [-2.81, 0.01, 20.65], [-4.23, -4.14, 20.69], [-1.44, -1.32, 20.69], [-4.22, -1.36, 20.7], [-2.81, -2.75, 22.68], [-5.6, -0.0, 22.55], [-2.79, -5.52, 22.61], [-5.67, 2.9, 22.65], [-4.4, -1.06, 24.67], [-2.84, -0.02, 24.63], [-5.59, -2.9, 24.68], [-1.52, -1.32, 24.71], [-4.06, -4.03, 24.82], [-6.85, 1.2, 24.47], [-8.36, -8.37, 6.9], [-5.53, -11.17, 7.18], [-2.87, 0.03, 6.91], [-5.58, -8.32, 6.91], [-4.26, 4.23, 8.85], [-8.36, -5.58, 8.81], [-5.6, 2.8, 8.81], [-7.01, -6.95, 8.83], [-4.24, 1.45, 8.83], [-1.44, 1.43, 8.82], [-5.55, -11.16, 10.86], [-8.35, -8.38, 10.86], [-5.61, -8.34, 10.84], [-2.84, 0.06, 10.84], [-1.46, 1.45, 12.79], [-5.6, 2.79, 12.79], [-8.36, -5.59, 12.79], [-4.26, 1.46, 12.79], [-7.01, -6.93, 12.79], [-4.27, 4.25, 12.8], [-2.83, 2.82, 14.76], [-0.01, 0.01, 14.76], [-2.85, 0.05, 14.76], [-5.6, -8.33, 14.76], [-4.27, 4.25, 16.73], [-8.36, -5.59, 16.74], [-5.6, 2.79, 16.74], [-7.01, -6.93, 16.74], [-4.26, 1.46, 16.74], [-1.46, 1.45, 16.74], [-0.02, 0.02, 18.71], [-2.82, 2.8, 18.71], [-5.6, -8.34, 18.71], [-2.84, 0.06, 18.71], [-7.0, -9.72, 20.66], [-5.64, 2.79, 20.65], [-8.39, -5.6, 20.64], [-4.27, 1.45, 20.7], [-7.0, -6.93, 20.69], [-9.77, -6.94, 20.69], [-2.87, 2.81, 22.68], [-0.06, -0.04, 22.57], [-2.84, 0.08, 22.68], [-5.6, -8.34, 22.61], [-10.01, -6.69, 24.64], [-8.42, -5.69, 24.68], [-5.68, 2.67, 24.6], [-7.12, -7.06, 24.81], [-4.24, 1.58, 24.68], [-6.66, -9.88, 24.51], [-8.39, -2.78, 6.9], [-5.56, -5.58, 7.18], [-8.43, -5.56, 6.91], [-5.61, -2.72, 6.91], [-4.2, -6.95, 8.85], [-2.77, -5.58, 8.81], [-5.55, -8.38, 8.81], [-7.04, -1.36, 8.83], [-9.81, -4.14, 8.83], [-7.01, -4.16, 8.82], [-5.58, -5.57, 10.86], [-8.38, -2.78, 10.86], [-5.64, -2.75, 10.84], [-8.4, -5.53, 10.84], [-7.02, -4.14, 12.79], [-5.55, -8.39, 12.79], [-8.39, -0.0, 12.79], [-9.82, -4.13, 12.79], [-7.04, -1.34, 12.79], [-4.21, -6.94, 12.8], [-8.4, -2.77, 14.76], [-5.57, -5.58, 14.76], [-8.41, -5.54, 14.76], [-5.63, -2.74, 14.76], [-4.21, -6.94, 16.73], [-8.39, -0.0, 16.74], [-5.55, -8.39, 16.74], [-7.04, -1.34, 16.74], [-9.82, -4.13, 16.74], [-7.02, -4.14, 16.74], [-5.59, -5.57, 18.71], [-8.38, -2.79, 18.71], [-5.63, -2.75, 18.71], [-8.41, -5.54, 18.71], [-7.0, -4.14, 20.69], [-5.57, -8.39, 20.61], [-2.8, -5.59, 20.62], [-9.82, -4.15, 20.68], [-7.02, -1.33, 20.69], [-4.19, -6.95, 20.67], [-8.37, -2.81, 22.6], [-5.67, -5.56, 22.56], [-8.37, -5.55, 22.73], [-5.59, -2.74, 22.75], [-4.35, -6.77, 24.3], [-2.92, -5.69, 24.44], [-5.52, -8.42, 24.44], [-7.25, -1.42, 24.83], [-9.62, -3.84, 24.77], [-6.94, -4.14, 24.73], [-6.71, 2.29, 46.86], [-5.95, 4.88, 46.27], [-4.08, 3.03, 44.31], [-6.69, 2.28, 42.48], [-5.93, 4.87, 41.56], [-6.7, 2.29, 39.58], [-5.94, 4.88, 38.65], [-4.08, 3.02, 36.8], [-6.69, 2.28, 34.94], [-5.93, 4.87, 34.01], [-6.7, 2.29, 32.04], [-5.94, 4.88, 31.16], [-4.09, 2.99, 29.24], [-6.55, 2.32, 27.47], [-0.18, -0.18, 25.96], [-4.42, -6.65, 46.86], [-3.67, -4.07, 46.27], [-7.42, -0.33, 44.31], [-4.4, -6.67, 42.48], [-3.65, -4.08, 41.56], [-4.41, -6.66, 39.58], [-3.66, -4.07, 38.65], [-7.41, -0.34, 36.8], [-4.4, -6.67, 34.94], [-3.65, -4.08, 34.01], [-4.41, -6.66, 32.04], [-3.66, -4.06, 31.15], [-7.39, -0.31, 29.29], [-4.32, -6.72, 27.56], [-3.62, -3.94, 26.83], [-5.56, -2.18, 46.86], [-4.81, 0.4, 46.27], [-2.94, -1.45, 44.31], [-5.55, -2.19, 42.48], [-4.79, 0.39, 41.56], [-5.56, -2.18, 39.58], [-4.8, 0.41, 38.65], [-2.94, -1.45, 36.8], [-5.55, -2.19, 34.94], [-4.79, 0.39, 34.01], [-5.56, -2.18, 32.04], [-4.8, 0.4, 31.16], [-2.9, -1.42, 29.21], [-5.66, -2.26, 27.59], [-5.71, 0.03, 25.86], [-2.23, 1.17, 46.86], [-7.01, -7.42, 46.27], [-5.14, -9.28, 44.31], [-2.21, 1.16, 42.48], [-6.99, -7.44, 41.56], [-2.22, 1.17, 39.58], [-7.0, -7.42, 38.65], [-5.13, -9.28, 36.8], [-2.21, 1.16, 34.94], [-6.99, -7.44, 34.01], [-2.22, 1.17, 32.04], [-7.0, -7.43, 31.15], [-5.17, -9.3, 29.27], [-2.28, 1.06, 27.46], [-7.09, -7.41, 26.84], [-8.9, -5.54, 46.86], [-8.15, -2.95, 46.27], [-6.28, -4.8, 44.31], [-8.88, -5.55, 42.48], [-8.13, -2.96, 41.56], [-8.89, -5.54, 39.58], [-8.14, -2.95, 38.65], [-6.27, -4.81, 36.8], [-8.88, -5.55, 34.94], [-8.13, -2.96, 34.01], [-8.89, -5.54, 32.04], [-8.14, -2.95, 31.17], [-6.28, -4.83, 29.3], [-8.87, -5.45, 27.58], [-8.21, -2.95, 26.1]], "relaxed_positions_A": [[-2.79, -2.78, 6.9], [-5.59, 0.01, 7.18], [-2.84, -5.56, 6.91], [-5.64, 2.87, 6.91], [-4.23, -1.36, 8.85], [-2.8, 0.01, 8.81], [-5.58, -2.79, 8.81], [-1.45, -1.36, 8.83], [-4.22, -4.14, 8.83], [-7.04, 1.43, 8.82], [-5.61, 0.02, 10.86], [-2.78, -2.78, 10.86], [-5.67, 2.84, 10.84], [-2.81, -5.53, 10.84], [-7.05, 1.45, 12.79], [-5.58, -2.8, 12.79], [-2.79, -0.0, 12.79], [-4.23, -4.13, 12.79], [-1.45, -1.34, 12.79], [-4.24, -1.35, 12.8], [-2.81, -2.77, 14.76], [-5.6, 0.01, 14.76], [-2.82, -5.54, 14.76], [-5.66, 2.85, 14.76], [-4.24, -1.35, 16.73], [-2.79, -0.0, 16.74], [-5.58, -2.8, 16.74], [-1.45, -1.34, 16.74], [-4.23, -4.13, 16.74], [-7.05, 1.45, 16.74], [-5.62, 0.02, 18.71], [-2.79, -2.79, 18.71], [-5.66, 2.84, 18.71], [-2.82, -5.54, 18.71], [-7.06, 1.48, 20.66], [-5.57, -2.81, 20.66], [-2.8, 0.0, 20.67], [-4.24, -4.13, 20.69], [-1.45, -1.31, 20.69], [-4.23, -1.35, 20.69], [-2.82, -2.75, 22.7], [-5.6, -0.01, 22.55], [-2.78, -5.49, 22.61], [-5.68, 2.9, 22.65], [-4.42, -1.06, 24.68], [-2.85, -0.02, 24.64], [-5.59, -2.89, 24.7], [-1.55, -1.32, 24.7], [-4.07, -4.02, 24.82], [-6.85, 1.2, 24.49], [-8.36, -8.37, 6.9], [-5.53, -11.17, 7.18], [-2.87, 0.03, 6.91], [-5.58, -8.32, 6.91], [-4.26, 4.23, 8.85], [-8.36, -5.58, 8.81], [-5.6, 2.8, 8.81], [-7.01, -6.95, 8.83], [-4.24, 1.45, 8.83], [-1.44, 1.43, 8.82], [-5.55, -11.16, 10.86], [-8.35, -8.38, 10.86], [-5.61, -8.34, 10.84], [-2.84, 0.06, 10.84], [-1.46, 1.45, 12.79], [-5.6, 2.79, 12.79], [-8.36, -5.59, 12.79], [-4.26, 1.46, 12.79], [-7.01, -6.93, 12.79], [-4.27, 4.25, 12.8], [-2.83, 2.82, 14.76], [-0.01, 0.01, 14.76], [-2.85, 0.05, 14.76], [-5.6, -8.33, 14.76], [-4.27, 4.25, 16.73], [-8.36, -5.59, 16.74], [-5.6, 2.79, 16.74], [-7.01, -6.93, 16.74], [-4.26, 1.46, 16.74], [-1.46, 1.45, 16.74], [-0.02, 0.02, 18.71], [-2.82, 2.8, 18.71], [-5.6, -8.34, 18.71], [-2.84, 0.06, 18.71], [-7.0, -9.71, 20.66], [-5.63, 2.77, 20.67], [-8.39, -5.62, 20.67], [-4.28, 1.46, 20.69], [-7.0, -6.92, 20.69], [-9.78, -6.94, 20.69], [-2.86, 2.81, 22.7], [-0.05, -0.04, 22.58], [-2.85, 0.09, 22.67], [-5.61, -8.34, 22.62], [-10.03, -6.7, 24.66], [-8.43, -5.68, 24.71], [-5.68, 2.67, 24.6], [-7.13, -7.05, 24.81], [-4.23, 1.58, 24.66], [-6.64, -9.88, 24.55], [-8.39, -2.78, 6.9], [-5.56, -5.58, 7.18], [-8.43, -5.56, 6.91], [-5.61, -2.72, 6.91], [-4.2, -6.95, 8.85], [-2.77, -5.58, 8.81], [-5.55, -8.38, 8.81], [-7.04, -1.36, 8.83], [-9.81, -4.14, 8.83], [-7.01, -4.16, 8.82], [-5.58, -5.57, 10.86], [-8.38, -2.78, 10.86], [-5.64, -2.75, 10.84], [-8.4, -5.53, 10.84], [-7.02, -4.14, 12.79], [-5.55, -8.39, 12.79], [-8.39, -0.0, 12.79], [-9.82, -4.13, 12.79], [-7.04, -1.34, 12.79], [-4.21, -6.94, 12.8], [-8.4, -2.77, 14.76], [-5.57, -5.58, 14.76], [-8.41, -5.54, 14.76], [-5.63, -2.74, 14.76], [-4.21, -6.94, 16.73], [-8.39, -0.0, 16.74], [-5.55, -8.39, 16.74], [-7.04, -1.34, 16.74], [-9.82, -4.13, 16.74], [-7.02, -4.14, 16.74], [-5.59, -5.57, 18.71], [-8.38, -2.79, 18.71], [-5.63, -2.75, 18.71], [-8.41, -5.54, 18.71], [-7.01, -4.13, 20.68], [-5.57, -8.4, 20.64], [-2.79, -5.61, 20.64], [-9.83, -4.14, 20.68], [-7.03, -1.32, 20.69], [-4.19, -6.94, 20.68], [-8.36, -2.81, 22.6], [-5.69, -5.56, 22.58], [-8.39, -5.55, 22.72], [-5.6, -2.73, 22.73], [-4.34, -6.78, 24.26], [-2.93, -5.7, 24.46], [-5.51, -8.43, 24.47], [-7.25, -1.43, 24.82], [-9.6, -3.85, 24.76], [-6.94, -4.15, 24.74], [-6.71, 2.28, 46.92], [-5.95, 4.87, 46.33], [-4.08, 3.01, 44.37], [-6.69, 2.27, 42.54], [-5.93, 4.85, 41.61], [-6.7, 2.28, 39.64], [-5.94, 4.87, 38.71], [-4.08, 3.01, 36.85], [-6.69, 2.27, 35.0], [-5.93, 4.85, 34.07], [-6.7, 2.28, 32.09], [-5.94, 4.87, 31.18], [-4.09, 2.98, 29.32], [-6.52, 2.35, 27.48], [-0.22, -0.24, 25.98], [-4.42, -6.67, 46.92], [-3.67, -4.08, 46.33], [-7.42, -0.34, 44.37], [-4.4, -6.68, 42.54], [-3.65, -4.09, 41.61], [-4.41, -6.67, 39.64], [-3.66, -4.08, 38.71], [-7.41, -0.35, 36.85], [-4.4, -6.68, 35.0], [-3.65, -4.09, 34.07], [-4.41, -6.67, 32.09], [-3.65, -4.08, 31.16], [-7.38, -0.34, 29.32], [-4.34, -6.72, 27.47], [-3.59, -3.94, 26.82], [-5.56, -2.19, 46.92], [-4.81, 0.39, 46.33], [-2.94, -1.46, 44.37], [-5.54, -2.21, 42.54], [-4.79, 0.38, 41.61], [-5.55, -2.19, 39.64], [-4.8, 0.39, 38.71], [-2.93, -1.47, 36.85], [-5.54, -2.21, 35.0], [-4.79, 0.38, 34.07], [-5.55, -2.19, 32.09], [-4.8, 0.39, 31.19], [-2.9, -1.44, 29.3], [-5.65, -2.31, 27.59], [-5.73, 0.01, 25.86], [-2.23, 1.16, 46.92], [-7.0, -7.44, 46.33], [-5.14, -9.29, 44.37], [-2.21, 1.15, 42.54], [-6.99, -7.45, 41.61], [-2.22, 1.16, 39.64], [-7.0, -7.43, 38.71], [-5.13, -9.29, 36.85], [-2.21, 1.15, 35.0], [-6.99, -7.45, 34.07], [-2.22, 1.16, 32.09], [-7.0, -7.44, 31.16], [-5.15, -9.32, 29.3], [-2.33, 1.03, 27.46], [-7.12, -7.45, 26.83], [-8.9, -5.55, 46.92], [-8.15, -2.96, 46.33], [-6.28, -4.81, 44.37], [-8.88, -5.56, 42.54], [-8.13, -2.97, 41.61], [-8.89, -5.55, 39.64], [-8.14, -2.96, 38.71], [-6.27, -4.82, 36.85], [-8.88, -5.56, 35.0], [-8.13, -2.97, 34.07], [-8.89, -5.55, 32.09], [-8.14, -2.96, 31.19], [-6.26, -4.85, 29.35], [-8.85, -5.47, 27.57], [-8.18, -2.97, 26.1]], "largest_force_eV_per_A": 0.025}, "notes_on_the_results": {"warnings": ["The slab of BaSrTi₂O₆ carries a field, by which its levels are put 0.21 eV lower at the interface than in its middle. The values are less sure for that.", "In r²SCAN's narrower gaps the two crystals' bands overlap, so charge that passes between them may make the offsets too small.", "The joined cell has rearranged, moving an atom of Mg in CaMg₂Sb₂ by 1.2 Å, and another search could end elsewhere."]}, "run_times": ["structure search with the learned potential PET-MAD and D3 (225 atoms): 684 s on 16 vCPUs (AMD EPYC).", "r²SCAN+rVV10 potentials and edges of a bulk crystal in our DFT code, 2 runs (5 to 10 atoms): 6 to 10 s each on 16 vCPUs (AMD EPYC, Intel Xeon).", "HSE06 band edges of a bulk crystal in our DFT code, 2 runs (5 to 10 atoms): 7 to 11 s each on 16 vCPUs (AMD EPYC).", "r²SCAN+rVV10 relaxation of a slab in our DFT code, 5 runs (75 to 225 atoms): 59 to 1,299 s each on 16 vCPUs (AMD EPYC, Intel Xeon).", "r²SCAN+rVV10 single point of a slab in our DFT code, 5 runs (75 to 225 atoms): 101 to 642 s each on 16 vCPUs (AMD EPYC, Intel Xeon)."]}